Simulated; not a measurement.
{"formula": "Ba2YNbO6", "space_group": "I4/m", "property": "orbital make-up of the electronic states", "method": {"name": "r²SCAN, with Löwdin's projections of the states", "program": "our DFT code", "known_error": "In our tests on 61 crystals, our DFT code and VASP agreed within 0.05 eV on a centre and 1 point on a share nine times in ten, but another choice of orbitals often changes a share by 10 to 60% of itself, and typically moves a centre by 0.1 eV, or by 0.3 for an early metal's d and 0.7 for a metal's p."}, "notes": ["Our DFT code projects the states on free atoms' orbitals, made orthogonal by Löwdin's method, and our own script averages over energy, so counts and shares are approximate.", "A shell's centre is the mean energy of the middle 80% of its filled states, over all its element's atoms, and its marks are the means around their 10% and 90% points. Its count includes its share of the bonds, so a formally empty shell has one too.", "What a shell has below the lowest energy that is counted, as in the 2s bands of N, O and F, is left out, so its count can be short.", "Energies are from the valence-band top, and states are counted down to −12 eV, or −17 for Ba 5p. A shell may have gaps between its marks, so its centre is a mean and needn't be a level. Weight in a distant band can pull a mark far out, and the centre too.", "The shares of the highest filled and the lowest empty state are means over any states that are degenerate with them. Those within 0.3 eV can differ, since a flatter band nearby can outweigh that state.", "The rest of the states lies in shells that aren't named, such as most elements' outer s, or in no orbital, as between the atoms. Most metals' empty p shells aren't projected on, so their neighbours' counts and shares take in part of that weight.", "The empty d shell of Ba is projected on for the shares, and not for the counts.", "The d shells of Ba and Y are wide enough to take in part of the neighbours' states, so their weight in the filled states can be too high.", "These states are calculated without spin–orbit coupling, which would split Ba 5p.", "The remaining notes are on the crystal's structure and ground state.", "In a wide-gap oxide of Ti, V, Nb, Ta, Mo or W, the gap in r²SCAN is typically 0 to 15% below the measured edge of absorption, by our tests."], "values": {"filled_shells": {"Ba 5p": {"electrons_per_atom": 5.9, "centre_eV": -10.62, "lower_mark_eV": -10.8, "upper_mark_eV": -9.9}, "Y 4d": {"electrons_per_atom": 1.3, "centre_eV": -2.27, "lower_mark_eV": -5.6, "upper_mark_eV": -0.9}, "Nb 4d": {"electrons_per_atom": 2.6, "centre_eV": -3.12, "lower_mark_eV": -3.8, "upper_mark_eV": -2.6}, "O 2p": {"electrons_per_atom": 5.1, "centre_eV": -1.59, "lower_mark_eV": -3.4, "upper_mark_eV": -0.4}}, "shares_within_0.3_eV_of_the_valence_band_top_percent": {"O 2p": 96, "Ba 5d": 2, "the rest": 2}, "shares_within_0.3_eV_of_the_conduction_band_bottom_percent": {"Nb 4d": 61, "Y 4d": 20, "O 2p": 9, "Ba 5d": 7, "the rest": 2}, "shares_of_the_highest_filled_state_percent": {"O 2p": 96, "Ba 5d": 2, "the rest": 1}, "shares_of_the_lowest_empty_state_percent": {"Nb 4d": 66, "Y 4d": 21, "Ba 5d": 7, "O 2p": 4, "the rest": 2}}, "structure": {"cell": {"a": 5.964, "c": 8.486}, "sites": [["Ba", "4d", 0, 0.5, 0.25], ["Y", "2a", 0, 0, 0], ["Nb", "2b", 0, 0, 0.5], ["O", "4e", 0, 0, 0.2643], ["O", "8h", 0.2375, 0.2917, 0]], "relaxed_in": "r²SCAN", "starting_structure": "a guess, made by putting other elements into another crystal's structure, and relaxing or resizing it with learned potentials"}, "ground_state": {"method": "r²SCAN", "program": "our DFT code", "energy_above_hull_meV_per_atom": 0, "magnetic_order": "none"}, "notes_on_the_results": {"notes": ["The highest energy at which Ba 5p holds most of the states is −10.42 eV, and the next band begins 6.45 eV above that."]}, "run_times": {"this_property": ["Our DFT code, r²SCAN single point with density of states, 2 runs (10 atoms, 6×6×6 k-mesh, 13×13×13 k-mesh for the density of states): 17 to 19 s each on 16 vCPUs (AMD EPYC).", "Of these, the runs added for the analysis of the shells (methods run: r²SCAN) used 4.5 vCPU-minutes.", "Of these, the runs added for the analysis of the band edges (methods run: r²SCAN) used 5.1 vCPU-minutes.", "A calculation may also rest on runs that weren't added for it."]}}